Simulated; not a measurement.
{"material": "Cmce Ba₅Sb₄(001) on Fm-3m KCl(100)", "family": "junctions of semiconductors and insulators", "design": {"substrate": "KCl", "film": "Ba5Sb4", "fit": 1}, "method": "One abrupt interface between two stoichiometric slabs in vacuum, at 0 K, with the film strained to the substrate. Indices are on the axes of each space group's standard setting. Each crystal was relaxed beforehand in r²SCAN+rVV10 in VASP. The learned potential PET-MAD ranked its faces and endings, and with D3 chose the arrangement, and but for magnetic metals and some other magnets set the film's thinning and inner displacements and each slab's far face, which DFT holds as they are. r²SCAN+rVV10 in our DFT code (PAW, 480 eV, dipole correction) relaxed up to 6 Å on each side of the interface, and the same atoms of each slab alone, for up to three pairs of endings. The values are those of the pair with the highest work of separation less the cost of its two cuts, which is the potential's less what the bare slabs gain in DFT. Band edges are those of the unstrained bulk crystals in HSE06, plus any spin–orbit shift from r²SCAN in VASP, lined up by the atoms' potentials in each slab's middle, and followed to the interface along any field there.", "check_against_measurements": {"summary": "The valence offsets were compared with published measurements on 103 pairs, whatever face was measured, and the conduction offsets on 40, many of them derived from measured gaps. They were 0.91 and 0.93 eV off (root mean square). Half of the valence offsets were within 0.38 eV, but 19 missed by over 1 eV, and the worst by 3.9 eV. Sorted afterwards, those with a face that is said to be made neutral by a partly filled plane, or with a warning of a field, did no better than predicting no change, and those with a gap of over 6 eV were about 1.2 eV off. The work and the dipole are unchecked. About a fifth of the library was added after this comparison: most of its magnets, ordered alloys and semimetals, every crystal of over 24 atoms, and those with Pr, Nd or a noble gas.", "properties": {"valence offset": {"bar": "missed, with a mean error in a change of 0.92 eV, against a bar of 0.35 and 1.76 for predicting no change", "least_change_taken_as_resolved": "0.95 eV"}, "conduction offset": {"bar": "missed, with a mean error in a change of 0.70 eV, against a bar of 0.35 and 1.42 for predicting no change", "least_change_taken_as_resolved": "0.95 eV"}}}, "known_limit": "Our DFT code often warns that a k-mesh, which is shifted off Γ, lacks the crystal's symmetry. For 107 bulk crystals with that warning, the HSE06 gaps were within 0.1 eV of VASP's. Its effect on the slabs is untested.", "warnings": ["Nothing tests how far the two crystals would react in time, or whether this interface could be grown. Other faces, endings or oxygen contents can give very different values."], "substrate": {"formula": "KCl", "space_group": "Fm-3m", "lattice_lengths_A": [6.24, 6.24, 6.24], "face": "(100)", "cells_in_the_ending": 1, "outer_planes_before_relaxing": "KCl, KCl at 3.1 Å", "on_the_relaxed_bare_face": "each element's outermost atom lies at a depth of 0.0 Å for Cl and 0.0 Å for K", "hse06_gap_eV": 6.59, "r2scan_rvv10_gap_without_spin_orbit_coupling_eV": 5.81, "spin_orbit_coupling_included": false, "bare_ionisation_energy_eV": 7.08, "bare_electron_affinity_eV": 0.49}, "film": {"formula": "Ba5Sb4", "space_group": "Cmce", "lattice_lengths_A": [17.812, 9.064, 9.107], "face": "(001)", "cells_in_the_ending": 1, "outer_planes_before_relaxing": "Ba₂, Sb at 0.5 Å, BaSb₂ at 1.5 Å, Sb at 2.5 Å", "on_the_relaxed_bare_face": "each element's outermost atom lies at a depth of 0.0 Å for Ba and 0.5 Å for Sb", "note": "The lattice lengths are the unstrained crystal's, and the bare levels the strained film's.", "hse06_gap_eV": 0.71, "r2scan_rvv10_gap_without_spin_orbit_coupling_eV": 0.46, "spin_orbit_coupling_included": true, "bare_ionisation_energy_eV": 2.31, "bare_electron_affinity_eV": 1.6}, "fit": "1 cell of Ba₅Sb₄(001) on 4 of KCl(100), with [010] along [011], in 77.9 Å² and 93 atoms; the film is strained by −0.9% and −2.6% in the plane and +1.4% along its normal", "values": {"valence_offset_eV": 5.41, "conduction_offset_eV": -0.47, "work_of_separation_J_per_m2": 0.34, "shortest_distance_across_A": 3.19, "interface_dipole_eV": 0.64, "alignment": "straddling (type I), with the lower conduction edge in Ba₅Sb₄ and the higher valence edge in Ba₅Sb₄"}, "standard_errors": {}, "definitions": {"valence_offset_eV": "The film's valence edge less the substrate's.", "conduction_offset_eV": "The film's conduction edge less the substrate's.", "work_of_separation_J_per_m2": "The energy to part the interface into two relaxed slabs, with the film still strained.", "shortest_distance_across_A": "The shortest distance between an atom of the substrate and one of the film.", "interface_dipole_eV": "How far joining raises the film's levels against the substrate's, from where a common vacuum level puts them."}, "search": ["the learned potential PET-MAD, with D3's dispersion, relaxed 32 placings, and has a work of separation of 0.39 J/m² for this one", "KCl ends, before relaxing and in one cell of its face, in KCl, KCl at 3.1 Å", "Ba₅Sb₄ ends, before relaxing and in one cell of its face, in Ba₂, Sb at 0.5 Å, BaSb₂ at 1.5 Å, Sb at 2.5 Å"], "other_endings": [], "bonding": "shortest distance across 3.19 Å (Ba–Cl, the film's atom first); contacts within 1.17 times their covalent radii and 0.7 Å of both atoms' shortest: Ba–Cl 6.4 per nm² at 3.19–3.44 Å, Ba–K 5.1 per nm² at 3.55–3.80 Å, Sb–K 5.1 per nm² at 3.77–3.96 Å", "structure": {"cell_A": [[-8.825, 0.0, 0.0], [-4.413, -8.825, 0.0], [0.0, 0.0, 53.76]], "symbols": "K Cl K Cl K Cl K Cl K Cl K Cl K Cl K Cl K Cl K Cl K Cl K Cl K Cl K Cl K Cl K Cl K Cl K Cl K Cl K Cl K Cl K Cl K Cl K Cl Ba Ba Sb Ba Sb Sb Sb Ba Ba Ba Ba Sb Ba Sb Sb Sb Ba Ba Ba Ba Sb Ba Sb Sb Sb Ba Ba Ba Ba Sb Ba Sb Sb Sb Ba Ba Ba Ba Sb Ba Sb Sb Sb Ba Ba", "substrate_atoms": 48, "positions_from_the_learned_potential_A": [[-6.62, -2.2, 7.25], [-8.83, -4.41, 7.22], [-8.82, -4.41, 10.34], [-6.62, -2.2, 10.34], [-6.62, -2.21, 13.46], [-8.83, -4.41, 13.46], [-8.83, -4.41, 16.58], [-6.62, -2.21, 16.58], [-6.64, -2.21, 19.61], [-8.82, -4.43, 19.73], [-8.5, -4.63, 22.8], [-6.73, -2.22, 22.69], [-2.21, -2.2, 7.25], [-4.42, -4.41, 7.22], [-4.41, -4.41, 10.34], [-2.2, -2.2, 10.34], [-2.21, -2.21, 13.46], [-4.41, -4.41, 13.46], [-4.41, -4.41, 16.58], [-2.21, -2.21, 16.58], [-2.2, -2.21, 19.71], [-4.45, -4.4, 19.83], [-4.82, -4.48, 22.96], [-1.34, -2.23, 23.8], [-6.62, -6.62, 7.25], [-8.83, -8.82, 7.22], [-8.82, -8.82, 10.34], [-6.62, -6.62, 10.34], [-6.62, -6.62, 13.46], [-4.41, -0.0, 13.46], [-4.41, -0.0, 16.58], [-6.62, -6.62, 16.58], [-6.64, -6.67, 19.6], [-4.44, -0.03, 19.82], [-9.26, -8.78, 22.96], [-6.66, -7.06, 22.66], [-11.03, -6.62, 7.25], [-4.42, -8.82, 7.22], [-13.23, -8.82, 10.34], [-11.03, -6.62, 10.34], [-11.03, -6.62, 13.46], [-4.41, -8.83, 13.46], [0.0, 0.0, 16.58], [-11.03, -6.62, 16.58], [-11.05, -6.59, 19.6], [-8.83, -0.0, 19.73], [-12.91, -8.65, 22.81], [-11.07, -6.22, 22.66], [-4.93, -4.97, 46.54], [-9.34, -8.33, 46.53], [-2.75, -2.24, 46.11], [-8.18, -2.24, 45.23], [-12.32, -7.63, 45.2], [-7.9, -5.67, 45.21], [-4.73, -2.24, 44.03], [-6.49, -8.5, 43.58], [-10.9, -4.81, 43.58], [-10.99, -8.52, 42.09], [-6.57, -4.79, 42.09], [-9.07, -2.24, 41.63], [-3.68, -2.24, 40.57], [-3.67, -5.76, 40.57], [-8.09, -7.55, 40.58], [-7.11, -2.24, 39.52], [-9.58, -4.82, 39.02], [-5.18, -8.49, 39.02], [-5.17, -4.82, 37.51], [-9.59, -8.49, 37.51], [-2.69, -2.25, 37.01], [-8.08, -2.25, 35.96], [-12.5, -7.55, 35.95], [-8.08, -5.77, 35.96], [-4.65, -2.24, 34.9], [-6.58, -8.49, 34.4], [-10.99, -4.82, 34.4], [-11.0, -8.49, 32.9], [-6.58, -4.82, 32.89], [-9.07, -2.24, 32.4], [-3.68, -2.24, 31.34], [-3.67, -5.76, 31.34], [-8.09, -7.55, 31.34], [-7.11, -2.24, 30.28], [-9.59, -4.78, 29.78], [-5.18, -8.53, 29.78], [-5.31, -4.82, 28.34], [-9.73, -8.49, 28.35], [-2.65, -2.24, 27.96], [-8.1, -2.24, 26.34], [-12.64, -7.64, 26.67], [-8.23, -5.66, 26.67], [-4.69, -2.23, 25.96], [-6.77, -8.43, 25.52], [-11.18, -4.87, 25.52]], "relaxed_positions_A": [[-6.62, -2.2, 7.25], [-8.83, -4.41, 7.22], [-8.82, -4.41, 10.34], [-6.62, -2.2, 10.34], [-6.62, -2.21, 13.46], [-8.83, -4.41, 13.46], [-8.83, -4.41, 16.58], [-6.62, -2.21, 16.58], [-6.63, -2.21, 19.64], [-8.81, -4.43, 19.69], [-8.52, -4.63, 22.81], [-6.72, -2.22, 22.67], [-2.21, -2.2, 7.25], [-4.42, -4.41, 7.22], [-4.41, -4.41, 10.34], [-2.2, -2.2, 10.34], [-2.21, -2.21, 13.46], [-4.41, -4.41, 13.46], [-4.41, -4.41, 16.58], [-2.21, -2.21, 16.58], [-2.19, -2.21, 19.87], [-4.45, -4.4, 19.79], [-4.86, -4.52, 23.02], [-1.41, -2.23, 23.65], [-6.62, -6.62, 7.25], [-8.83, -8.82, 7.22], [-8.82, -8.82, 10.34], [-6.62, -6.62, 10.34], [-6.62, -6.62, 13.46], [-4.41, 0.0, 13.46], [-4.41, 0.0, 16.58], [-6.62, -6.62, 16.58], [-6.63, -6.67, 19.63], [-4.45, -0.03, 19.79], [-9.28, -8.74, 23.03], [-6.68, -7.07, 22.63], [-11.03, -6.62, 7.25], [-4.42, -8.82, 7.22], [-13.23, -8.82, 10.34], [-11.03, -6.62, 10.34], [-11.03, -6.62, 13.46], [-4.41, -8.83, 13.46], [0.0, 0.0, 16.58], [-11.03, -6.62, 16.58], [-11.04, -6.58, 19.63], [-8.81, -0.0, 19.69], [-12.93, -8.64, 22.81], [-11.09, -6.21, 22.63], [-4.9, -4.96, 46.52], [-9.31, -8.33, 46.52], [-2.73, -2.24, 46.1], [-8.16, -2.23, 45.21], [-12.29, -7.62, 45.19], [-7.88, -5.66, 45.2], [-4.71, -2.23, 44.02], [-6.47, -8.49, 43.57], [-10.88, -4.81, 43.56], [-10.96, -8.52, 42.08], [-6.55, -4.78, 42.08], [-9.05, -2.23, 41.62], [-3.65, -2.24, 40.56], [-3.65, -5.76, 40.56], [-8.06, -7.54, 40.56], [-7.08, -2.24, 39.5], [-9.56, -4.81, 39.01], [-5.15, -8.48, 39.0], [-5.15, -4.82, 37.49], [-9.56, -8.48, 37.49], [-2.67, -2.24, 37.0], [-8.06, -2.24, 35.94], [-12.47, -7.54, 35.94], [-8.06, -5.76, 35.94], [-4.63, -2.24, 34.88], [-6.56, -8.49, 34.39], [-10.97, -4.81, 34.38], [-10.97, -8.48, 32.88], [-6.56, -4.81, 32.88], [-9.05, -2.23, 32.38], [-3.65, -2.24, 31.32], [-3.65, -5.76, 31.32], [-8.06, -7.54, 31.33], [-7.08, -2.24, 30.27], [-9.55, -4.77, 29.8], [-5.14, -8.53, 29.8], [-5.31, -4.82, 28.34], [-9.72, -8.47, 28.34], [-2.6, -2.23, 27.94], [-8.1, -2.23, 26.35], [-12.62, -7.63, 26.63], [-8.22, -5.67, 26.63], [-4.69, -2.23, 26.01], [-6.76, -8.44, 25.52], [-11.18, -4.85, 25.52]], "largest_force_eV_per_A": 0.028}, "run_times": ["structure search with the learned potential PET-MAD and D3 (93 atoms): 84 s on 16 vCPUs (Intel Xeon).", "r²SCAN+rVV10 potentials and edges of a bulk crystal in our DFT code, 2 runs (2 to 18 atoms): 8 to 13 s each on 16 vCPUs (AMD EPYC).", "HSE06 band edges of a bulk crystal in our DFT code, 2 runs (2 to 18 atoms): 7 to 25 s each on 16 vCPUs (AMD EPYC).", "r²SCAN+rVV10 relaxation of a slab in our DFT code, 3 runs (45 to 93 atoms): 26 to 184 s each on 16 vCPUs (AMD EPYC, Intel Xeon).", "r²SCAN+rVV10 single point of a slab in our DFT code, 3 runs (45 to 93 atoms): 48 to 218 s each on 16 vCPUs (AMD EPYC, Intel Xeon)."]}